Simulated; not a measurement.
{"subject": "Diffusion of Ti along the Σ5 (310)[001] symmetric tilt boundary of Rh (fcc)", "series": ["Solutes and the host's own atoms diffusing along the Σ5 (310)[001] symmetric tilt boundary of Rh (fcc), in which the moving element changes", "Diffusion of Ti along grain boundaries of Rh (fcc), in which the boundary changes", "Diffusion of Ti along the Σ5 (310)[001] symmetric tilt boundary of metals, in which the host changes"], "method": "Plane-wave PAW r²SCAN, at a cutoff of 450 eV, with no spin–orbit coupling, zero-point energy, tunnelling or entropy. The periodic cell has 152 sites and one defect, 9.7 Å from its images. Its size is fixed, as are the atoms at its second boundary, 11.8 Å away. The perfect crystal's cell has 108 sites, and meshes that are about as dense. A learned potential proposed the defect's forms and the hops between them, some of several atoms at once, within about 4.5 Å of the boundary. An optimiser of ours then relaxed on r²SCAN's forces the forms that might be lowest, and the forms and saddles of the lowest routes, aiming at 0.03 eV/Å, on 4 k-points and with a Gaussian smearing of 0.25 eV. Those runs had no spin. Hops in which atoms pass from site to site in a ring round the cell were left out. Each relaxed hop was traced from end to end, in steps that move no atom by more than about 1 Å, so a short one may have no points but its ends and its top. No frequencies were calculated. Each energy is a single point on 28 k-points, with a search for lower electronic states, extrapolated from a smearing of 0.15 eV. There the program solves a few k-points and interpolates to the rest, and the search's trials take a coarser mesh. The other methods are such single points on r²SCAN's deciding structures, on 28 k-points, scaled to their own volume of Rh: PBEsol (360 eV, lengths × 0.9943) and RPBE (360 eV, lengths × 1.0142). Lengths, charges and moments are r²SCAN's. A route is a chain of hops that carries Ti on without end, at least partly along the named direction, and its migration barrier is its highest point over that defect's lowest form. A guest and its vacancy or extra atom travel together, within about half the cell's width, so routes on which they part are left out. Each activation energy counts from the lowest state in its own cell, so where the boundary binds the mover it can have a higher one than the crystal and still carry more. An activation energy adds the cost of forming that defect from the lowest state of Ti in the same cell, with the host's atoms taken from or given to the perfect crystal.", "known_errors": "In random cases without a gap, a second search, twice as hard and on another potential, changed the easiest direction's value by 0.03 eV on average (2% of the mean value), and by over 0.1 eV in 4 of 32, and the other direction's by 0.02 eV on average (1% of the mean value), and by over 0.1 eV in 3 of 32. In tests, mostly of metals' grain boundaries, a new search in a cell of about twice the area changed the easiest direction's value by 0.15 eV on average (8% of the mean value), and by over 0.1 eV in 7 of 12, and the other direction's by 0.13 eV on average (6% of the mean value), and by over 0.1 eV in 3 of 11. One ordered boundary or interface at 0 K isn't a real one, which is more disordered and has many routes.", "lab_check": "This sort missed its lab check, of activation energies in metals. Differences between guests in one metal were off by 0.41 eV, or 148% of their measured size. Differences between metals' self-diffusion were off by 0.50 eV, or 54% of their measured size. Most guests' measurements are of the triple product, which includes segregation, and were compared with the route's top over the guest in the perfect crystal. The median of three of our higher-energy boundaries stood for a polycrystal. Each was taken in its easiest direction, though a real polycrystal needs the harder ones too.", "clean_boundary": {"method": "r²SCAN", "crystal": "fcc", "sigma": 5, "disorientation_deg": 36.87, "energy_J_m2": 1.458, "excess_volume_A": 0.35, "work_of_separation_J_m2": 4.14, "roomiest_hole_radius_A": 2.08, "roomiest_hole_radius_in_the_bulk_A": 1.9, "repeat_in_coincidence_cells": 1, "found_by": "A search of 3,467 trials on interatomic potentials, ranked by the learned PET-MAD, varied the grains' slide, the boundary's number of atoms and its repeat, at the crystal's composition. r²SCAN relaxed the lowest candidates, and this is the lowest of those that ended soundly, or the simplest that ties with it."}, "doubts": ["Some of these results are doubtful; see the notes after them."], "in_the_perfect_crystal": [{"defect": "Ti on a site", "searched": {"PET-MAD": {"starts": 5, "forms": 1}, "r²SCAN": {"forms": 1}}, "forms": [{"form": "A", "Ti": {"neighbours_A": {"Rh": [2.67, 2.67, 2.67, 2.67, 2.67, 2.67, 2.67, 2.68, 2.68, 2.68, 2.68, 2.68]}, "next_atom_beyond_those_A": 3.79, "Voronoi_volume_A3": 13.5, "from_the_nearest_Rh_site_A": 0.0, "Bader_charge_e": 1.55}, "over_the_lowest_form_eV": {"r²SCAN": 0.0}}], "lowest_form_over_the_lowest_state_of_Ti_here_eV": {"r²SCAN": 0.0, "PBEsol": 0.0, "RPBE": 0.0}}, {"defect": "Ti in place of Rh, with one Rh vacancy", "searched": {"PET-MAD": {"starts": 20, "forms": 6, "paths": 15}, "r²SCAN": {"forms": 5, "paths": 3, "further_tops_looked_at": 3}}, "forms": [{"form": "A", "Ti": {"neighbours_A": {"Rh": [2.65, 2.65, 2.65, 2.65, 2.68, 2.68, 2.68, 2.69, 2.7, 2.7, 2.7, 2.74]}, "next_atom_beyond_those_A": 3.75, "Voronoi_volume_A3": 13.6, "from_the_nearest_Rh_site_A": 0.05, "Bader_charge_e": 1.56}, "emptiest_Rh_site_before_it_was_emptied": {"neighbours_A": {"Rh": [2.69, 2.69, 2.69, 2.69, 2.69, 2.69, 2.69, 2.69, 2.69, 2.69, 2.69, 2.69]}, "next_atom_beyond_those_A": 3.8, "Voronoi_volume_A3": 13.7}, "nearest_atom_to_that_site_now_A": 2.64, "Ti_to_that_A": 5.32, "over_the_lowest_form_eV": {"r²SCAN": 0.0}}, {"form": "B", "Ti": {"neighbours_A": {"Rh": [2.67, 2.68, 2.68, 2.68, 2.68, 2.68, 2.68, 2.68, 2.68, 2.68, 2.68, 2.68]}, "next_atom_beyond_those_A": 3.79, "Voronoi_volume_A3": 13.6, "from_the_nearest_Rh_site_A": 0.0, "Bader_charge_e": 1.56}, "emptiest_Rh_site_before_it_was_emptied": {"neighbours_A": {"Rh": [2.69, 2.69, 2.69, 2.69, 2.69, 2.69, 2.69, 2.69, 2.69, 2.69, 2.69, 2.69]}, "next_atom_beyond_those_A": 3.8, "Voronoi_volume_A3": 13.7}, "nearest_atom_to_that_site_now_A": 2.63, "Ti_to_that_A": 7.11, "over_the_lowest_form_eV": {"r²SCAN": 0.05}}, {"form": "C", "Ti": {"neighbours_A": {"Rh": [2.61, 2.62, 2.62, 2.62, 2.67, 2.67, 2.72, 2.72, 2.72, 2.72, 2.76]}, "next_atom_beyond_those_A": 3.69, "Voronoi_volume_A3": 14.6, "from_the_nearest_Rh_site_A": 0.1, "Bader_charge_e": 1.55}, "emptiest_Rh_site_before_it_was_emptied": {"neighbours_A": {"Rh": [2.69, 2.69, 2.69, 2.69, 2.69, 2.69, 2.69, 2.69, 2.69, 2.69, 2.69, 2.69]}, "next_atom_beyond_those_A": 3.8, "Voronoi_volume_A3": 13.7}, "nearest_atom_to_that_site_now_A": 2.59, "Ti_to_that_A": 2.59, "over_the_lowest_form_eV": {"r²SCAN": 0.17}}], "lowest_form_over_the_lowest_state_of_Ti_here_eV": {"r²SCAN": 1.72, "PBEsol": 1.97, "RPBE": 1.62}, "main_hops": [{"hop": 1, "between_forms": ["C", "C"], "atoms_that_move_A": [["Ti", 2.49]], "Ti_at_the_top": {"neighbours_A": {"Rh": [2.4, 2.41, 2.41, 2.41]}, "next_atom_beyond_those_A": 2.93, "Voronoi_volume_A3": 16.9, "Bader_charge_e": 1.55}, "top_over_its_two_ends_eV": {"r²SCAN": [1.1, 1.1]}, "top_over_the_lowest_form_eV": {"r²SCAN": 1.27}}, {"hop": 2, "between_forms": ["C", "C"], "atoms_that_move_A": [["Rh", 2.62]], "Rh_at_the_top": {"neighbours_A": {"Ti": [2.34], "Rh": [2.47, 2.49, 2.57, 2.81, 2.82, 3.02, 3.02]}, "next_atom_beyond_those_A": 3.42, "Voronoi_volume_A3": 17.2, "Bader_charge_e": -0.13}, "top_over_its_two_ends_eV": {"r²SCAN": [1.83, 1.83]}, "top_over_the_lowest_form_eV": {"r²SCAN": 2.0}}], "lowest_route_in_any_direction": {"hops_in_a_repeat": 4, "repeat_A": 2.69, "highest_hop": 2, "migration_barrier_eV": {"r²SCAN": 2.0, "PBEsol": 2.11, "RPBE": 1.84}}}, {"defect": "Ti as an interstitial, or on a site beside an interstitial Rh atom", "not_calculated": "The learned potential put this defect's forms, and any routes that it found, over 1 eV above another's."}], "at_the_boundary": [{"defect": "Ti on a site", "searched": {"PET-MAD": {"starts": 23, "forms": 7}, "r²SCAN": {"forms": 4}}, "forms": [{"form": "A", "Ti": {"height_A": 3.39, "neighbours_A": {"Rh": [2.59, 2.59, 2.65, 2.66, 2.66, 2.68, 2.7, 2.71, 2.71, 2.72, 2.72, 2.75]}, "next_atom_beyond_those_A": 3.76, "Voronoi_volume_A3": 13.6, "from_the_nearest_Rh_site_A": 0.09, "Bader_charge_e": 1.56}, "over_the_lowest_form_eV": {"r²SCAN": 0.0}}, {"form": "B", "Ti": {"height_A": 2.15, "neighbours_A": {"Rh": [2.54, 2.54, 2.65, 2.65, 2.67, 2.67, 2.69, 2.75, 2.77, 2.78, 2.78, 3.17]}, "next_atom_beyond_those_A": 3.77, "Voronoi_volume_A3": 14.2, "from_the_nearest_Rh_site_A": 0.12, "Bader_charge_e": 1.55}, "over_the_lowest_form_eV": {"r²SCAN": 0.1}}], "lowest_form_over_the_lowest_state_of_Ti_here_eV": {"r²SCAN": 0.0, "PBEsol": 0.0, "RPBE": 0.0}}, {"defect": "Ti in place of Rh, with one Rh vacancy", "not_calculated": "The learned potential put this defect's forms, and any routes that it found, over 1 eV above another's."}, {"defect": "Ti as an interstitial, or on a site beside an interstitial Rh atom", "searched": {"PET-MAD": {"starts": 142, "forms": 44, "paths": 924}, "r²SCAN": {"forms": 16, "paths": 6, "further_tops_looked_at": 10}}, "forms": [{"form": "A", "Ti": {"height_A": 2.61, "neighbours_A": {"Rh": [2.69, 2.7, 2.7, 2.74, 2.74, 2.8, 2.8, 2.84, 2.87, 2.88, 2.94, 3.19, 3.2]}, "next_atom_beyond_those_A": 3.74, "Voronoi_volume_A3": 16.1, "from_the_nearest_Rh_site_A": 0.29, "Bader_charge_e": 1.58}, "Rh_atom_farthest_off_a_site": {"height_A": 1.2, "neighbours_A": {"Rh": [2.45, 2.49, 2.5, 2.54, 2.59, 2.68, 2.73, 2.76], "Ti": [2.8]}, "next_atom_beyond_those_A": 3.09, "Voronoi_volume_A3": 14.3, "from_the_nearest_Rh_site_A": 1.47}, "Ti_to_that_A": 2.8, "host_atoms_well_off_their_sites": 4, "over_the_lowest_form_eV": {"r²SCAN": 0.0}}, {"form": "B", "Ti": {"height_A": 0.96, "neighbours_A": {"Rh": [2.37, 2.37, 2.38, 2.54, 2.54, 2.58, 2.59, 2.59]}, "next_atom_beyond_those_A": 3.19, "Voronoi_volume_A3": 13.1, "from_the_nearest_Rh_site_A": 1.53, "Bader_charge_e": 1.47}, "host_atoms_well_off_their_sites": 1, "over_the_lowest_form_eV": {"r²SCAN": 0.04}}, {"form": "C", "Ti": {"height_A": 0.31, "neighbours_A": {"Rh": [2.42, 2.47, 2.53, 2.69, 2.73, 2.76, 2.84, 2.86, 2.89, 2.93]}, "next_atom_beyond_those_A": 3.07, "Voronoi_volume_A3": 14.8, "from_the_nearest_Rh_site_A": 0.91, "Bader_charge_e": 1.54}, "Rh_atom_farthest_off_a_site": {"height_A": 1.2, "neighbours_A": {"Rh": [2.45, 2.49, 2.51, 2.52, 2.61, 2.64, 2.75, 2.78, 2.86, 3.08]}, "next_atom_beyond_those_A": 3.38, "Voronoi_volume_A3": 14.4, "from_the_nearest_Rh_site_A": 1.5}, "Ti_to_that_A": 4.06, "host_atoms_well_off_their_sites": 3, "over_the_lowest_form_eV": {"r²SCAN": 0.06}}, {"form": "D", "Ti": {"height_A": 1.25, "neighbours_A": {"Rh": [2.44, 2.45, 2.45, 2.46, 2.59, 2.69, 2.73, 2.81, 2.82]}, "next_atom_beyond_those_A": 3.1, "Voronoi_volume_A3": 14.1, "from_the_nearest_Rh_site_A": 1.47, "Bader_charge_e": 1.5}, "host_atoms_well_off_their_sites": 3, "over_the_lowest_form_eV": {"r²SCAN": 0.06}}, {"form": "E", "Ti": {"height_A": 1.59, "neighbours_A": {"Rh": [2.47, 2.55, 2.67, 2.67, 2.67, 2.67, 2.74, 2.75, 2.75, 2.76]}, "next_atom_beyond_those_A": 3.36, "Voronoi_volume_A3": 14.7, "from_the_nearest_Rh_site_A": 0.18, "Bader_charge_e": 1.54}, "Rh_atom_farthest_off_a_site": {"height_A": 1.22, "neighbours_A": {"Rh": [2.46, 2.48, 2.51, 2.52, 2.62, 2.66, 2.74, 2.79, 2.83]}, "next_atom_beyond_those_A": 3.12, "Voronoi_volume_A3": 14.5, "from_the_nearest_Rh_site_A": 1.47}, "Ti_to_that_A": 4.54, "host_atoms_well_off_their_sites": 4, "over_the_lowest_form_eV": {"r²SCAN": 0.1}}, {"form": "F", "Ti": {"height_A": 1.02, "neighbours_A": {"Rh": [2.57, 2.65, 2.67, 2.68, 2.68, 2.71, 2.72, 2.73, 2.77, 2.79, 2.91]}, "next_atom_beyond_those_A": 3.42, "Voronoi_volume_A3": 14.8, "from_the_nearest_Rh_site_A": 0.06, "Bader_charge_e": 1.55}, "Rh_atom_farthest_off_a_site": {"height_A": 1.21, "neighbours_A": {"Rh": [2.46, 2.48, 2.49, 2.52, 2.6, 2.64, 2.72, 2.8, 2.88, 3.05]}, "next_atom_beyond_those_A": 3.42, "Voronoi_volume_A3": 14.4, "from_the_nearest_Rh_site_A": 1.53}, "Ti_to_that_A": 4.28, "host_atoms_well_off_their_sites": 4, "over_the_lowest_form_eV": {"r²SCAN": 0.37}}], "lowest_form_over_the_lowest_state_of_Ti_here_eV": {"r²SCAN": 1.12, "PBEsol": 1.1, "RPBE": 0.99}, "main_hops": [{"hop": 1, "between_forms": ["C", "B"], "atoms_that_move_A": [["Rh", 1.62], ["Ti", 1.54], ["Rh", 1.5], ["Rh", 1.24], ["Rh", 1.22]], "Ti_at_the_top": {"height_A": 0.21, "neighbours_A": {"Rh": [2.27, 2.45, 2.47, 2.48, 2.56, 2.56, 2.6, 2.82, 2.85, 2.86]}, "next_atom_beyond_those_A": 3.39, "Voronoi_volume_A3": 13.0, "Bader_charge_e": 1.47}, "top_over_its_two_ends_eV": {"r²SCAN": [0.29, 0.31]}, "top_over_the_lowest_form_eV": {"r²SCAN": 0.35}}, {"hop": 2, "between_forms": ["E", "D"], "atoms_that_move_A": [["Rh", 1.65], ["Rh", 1.65], ["Rh", 1.45], ["Ti", 1.42], ["Rh", 1.2], ["Rh", 1.2], ["Rh", 1.07]], "Ti_at_the_top": {"height_A": 1.65, "neighbours_A": {"Rh": [2.45, 2.55, 2.58, 2.66, 2.66, 2.66, 2.68, 2.73, 2.73, 2.76]}, "next_atom_beyond_those_A": 3.33, "Voronoi_volume_A3": 14.3, "Bader_charge_e": 1.54}, "top_over_its_two_ends_eV": {"r²SCAN": [0.32, 0.36]}, "top_over_the_lowest_form_eV": {"r²SCAN": 0.42}}, {"hop": 3, "between_forms": ["F", "one that isn't listed"], "atoms_that_move_A": [["Rh", 1.41], ["Rh", 1.23], ["Rh", 1.19]], "Rh_at_the_top": {"height_A": 1.52, "neighbours_A": {"Rh": [2.43, 2.44, 2.53, 2.55, 2.61, 2.65, 2.7, 2.95]}, "next_atom_beyond_those_A": 3.07, "Voronoi_volume_A3": 14.9, "Bader_charge_e": -0.01}, "top_over_the_lowest_form_eV": {"r²SCAN": 0.47}}, {"hop": 4, "between_forms": ["C", "F"], "atoms_that_move_A": [["Rh", 1.62], ["Rh", 1.62], ["Rh", 1.39], ["Rh", 1.37], ["Rh", 1.24], ["Rh", 1.22], ["Ti", 0.97]], "Ti_at_the_top": {"height_A": 0.93, "neighbours_A": {"Rh": [2.54, 2.58, 2.63, 2.65, 2.68, 2.73, 2.74, 2.75, 2.81, 2.85]}, "next_atom_beyond_those_A": 3.28, "Voronoi_volume_A3": 15.3, "Bader_charge_e": 1.54}, "top_over_its_two_ends_eV": {"r²SCAN": [0.43, 0.12]}, "top_over_the_lowest_form_eV": {"r²SCAN": 0.49}}], "lowest_route_along_[001]": {"hops_in_a_repeat": 3, "repeat_A": {"[001]": 3.8, "[1-30]": 0.0}, "highest_hop": 2, "migration_barrier_eV": {"r²SCAN": 0.42, "PBEsol": 0.46, "RPBE": 0.39}}, "lowest_route_along_[1-30]": {"hops_in_a_repeat": 8, "repeat_A": {"[001]": 0.0, "[1-30]": 6.01}, "highest_hop": 4, "migration_barrier_eV": {"r²SCAN": 0.49, "PBEsol": 0.5, "RPBE": 0.44}}}], "result": {"in the perfect crystal": {"carried_in_r²SCAN_by": "Ti in place of Rh, with one Rh vacancy", "activation_energy_eV": {"r²SCAN": 3.72, "PBEsol": 4.07, "RPBE": 3.46}}, "along [001]": {"carried_in_r²SCAN_by": "Ti as an interstitial, or on a site beside an interstitial Rh atom", "activation_energy_eV": {"r²SCAN": 1.54, "PBEsol": 1.56, "RPBE": 1.38}}, "along [1-30]": {"carried_in_r²SCAN_by": "Ti as an interstitial, or on a site beside an interstitial Rh atom", "activation_energy_eV": {"r²SCAN": 1.61, "PBEsol": 1.6, "RPBE": 1.44}}, "segregation_energy_eV_negative_if_bound": {"r²SCAN": -0.17, "PBEsol": -0.17, "RPBE": -0.15}, "easiest_top_over_the_lowest_state_in_the_perfect_crystal_eV": {"r²SCAN": 1.36, "PBEsol": 1.39, "RPBE": 1.23}, "easiest_direction_less_the_perfect_crystal_eV": {"r²SCAN": -2.19, "PBEsol": -2.51, "RPBE": -2.08}, "agreement": "The methods agree on the sign. In r²SCAN, PBEsol and RPBE the activation energy is lower along the boundary. They span 0.43 eV, or 17% of the largest.", "with_the_segregation_energy_counted": {"about": "That difference plus the segregation energy is the change in the activation energy of the flux of Ti, while it's dilute and in equilibrium with the perfect crystal. A strongly bound one soon fills its sites, and then gains less.", "easiest_direction_less_the_perfect_crystal_eV": {"r²SCAN": -2.36, "PBEsol": -2.68, "RPBE": -2.23}, "agreement": "The methods agree on the sign. In r²SCAN, PBEsol and RPBE that flux has a lower activation energy along the boundary. They span 0.45 eV, or 17% of the largest."}, "log10_rates": {"about": "The common logarithm of (kT/h) exp(−E/kT), per second, with that activation energy as E. The prefactor is assumed, and entropies and correlation are left out, so it may be off by a few powers of ten.", "at_100_C": {"easiest direction": {"r²SCAN": -7.9, "PBEsol": -8.2, "RPBE": -5.7, "spread": 2.5}, "perfect crystal": {"r²SCAN": -37.4, "PBEsol": -42.1, "RPBE": -33.8, "spread": 8.3}}, "at_400_C": {"easiest direction": {"r²SCAN": 1.6, "PBEsol": 1.5, "RPBE": 2.8, "spread": 1.3}, "perfect crystal": {"r²SCAN": -14.7, "PBEsol": -17.3, "RPBE": -12.8, "spread": 4.5}}}}, "structures": {"of": "Ti as an interstitial, or on a site beside an interstitial Rh atom, at the boundary, relaxed in r²SCAN", "cell_A": [[7.6012, 6.0093, 0.0], [-7.6012, 6.0093, 0.0], [0.0, 0.0, 23.541]], "boundary_at_z_A": 11.77, "symbols": "Rh Rh Rh Rh Rh Rh Rh Rh Rh Rh Rh Rh Rh Rh Rh Rh Rh Rh Rh Rh Rh Rh Rh Rh Rh Rh Rh Rh Rh Rh Rh Rh Rh Rh Rh Rh Rh Rh Rh Rh Rh Rh Rh Rh Rh Rh Rh Rh Rh Rh Rh Rh Rh Rh Rh Rh Rh Rh Rh Rh Rh Rh Rh Rh Rh Rh Rh Rh Rh Rh Rh Rh Rh Rh Rh Rh Rh Rh Rh Rh Rh Rh Rh Rh Rh Rh Rh Rh Rh Rh Rh Rh Rh Rh Rh Rh Rh Rh Rh Rh Rh Rh Rh Rh Rh Rh Rh Rh Rh Rh Rh Rh Rh Rh Rh Rh Rh Rh Rh Rh Rh Rh Rh Rh Rh Rh Rh Rh Rh Rh Rh Rh Rh Rh Rh Rh Rh Rh Rh Rh Rh Rh Rh Rh Rh Rh Rh Rh Rh Rh Rh Rh Ti", "lowest_form_A": [[-1.9, 8.8, 0.58], [-3.8, 6.89, 0.99], [-1.9, 11.11, 1.77], [-1.9, 8.11, 21.77], [-3.8, 9.9, 22.55], [-1.9, 11.8, 22.96], [1.9, 2.79, 0.58], [0.0, 0.88, 0.99], [1.9, 5.11, 1.77], [1.9, 2.1, 21.77], [0.0, 3.89, 22.55], [1.9, 5.79, 22.96], [1.9, 8.8, 0.58], [0.0, 6.89, 0.99], [1.9, 11.11, 1.77], [1.9, 8.11, 21.77], [0.0, 9.9, 22.55], [1.9, 11.8, 22.96], [5.7, 8.8, 0.58], [3.8, 6.89, 0.99], [5.7, 11.11, 1.77], [5.7, 8.11, 21.77], [3.8, 9.9, 22.55], [5.7, 11.8, 22.96], [-3.8, 9.31, 2.26], [-1.9, 7.51, 2.84], [-3.81, 11.71, 3.47], [-1.9, 9.9, 4.09], [-3.79, 8.1, 4.67], [-1.9, 6.31, 5.26], [-3.81, 10.51, 5.85], [-1.9, 8.68, 6.51], [-3.77, 6.91, 7.11], [-1.9, 11.08, 7.62], [-3.82, 9.29, 8.18], [1.84, 7.47, 8.92], [-3.83, 11.79, 9.34], [-0.56, 9.7, 10.57], [-3.24, 9.7, 10.57], [-1.9, 5.92, 11.22], [-1.9, 9.24, 12.57], [-3.79, 11.14, 12.85], [-1.9, 6.88, 13.57], [-3.85, 8.73, 14.13], [-1.9, 10.53, 14.74], [-3.81, 6.31, 15.28], [-1.9, 8.12, 15.92], [-3.81, 9.92, 16.51], [-1.9, 11.71, 17.09], [-3.81, 7.51, 17.68], [-1.9, 9.32, 18.31], [-3.8, 11.12, 18.89], [-1.9, 6.89, 19.44], [-3.8, 8.7, 20.07], [-1.9, 10.52, 20.7], [-3.8, 6.3, 21.28], [0.0, 3.3, 2.24], [1.91, 1.5, 2.84], [-0.0, 5.69, 3.47], [1.9, 3.88, 4.09], [0.01, 2.1, 4.64], [1.9, 0.3, 5.22], [-0.02, 4.5, 5.86], [1.89, 2.68, 6.47], [0.01, 0.9, 7.01], [1.85, 5.12, 7.61], [-0.0, 3.27, 8.24], [1.95, 1.46, 8.91], [-0.02, 5.71, 9.49], [1.84, 3.84, 9.94], [-0.01, 2.06, 10.75], [3.77, 1.5, 11.71], [1.87, 3.26, 12.35], [0.01, 5.08, 12.84], [1.88, 0.91, 13.53], [-0.01, 2.69, 14.06], [1.89, 4.51, 14.68], [-0.01, 0.3, 15.29], [1.88, 2.11, 15.92], [-0.01, 3.91, 16.48], [1.9, 5.7, 17.07], [-0.01, 1.5, 17.68], [1.9, 3.31, 18.3], [-0.0, 5.1, 18.87], [1.9, 0.89, 19.45], [-0.0, 2.7, 20.07], [1.9, 4.51, 20.7], [0.0, 0.3, 21.29], [-0.0, 9.31, 2.26], [1.9, 7.51, 2.84], [0.01, 11.71, 3.47], [1.9, 9.89, 4.09], [-0.01, 8.1, 4.68], [1.9, 6.31, 5.23], [0.0, 10.51, 5.85], [1.9, 8.69, 6.47], [-0.04, 6.91, 7.11], [1.94, 11.13, 7.6], [0.01, 9.3, 8.18], [1.95, 9.85, 9.94], [0.02, 11.79, 9.34], [1.76, 12.07, 11.19], [0.02, 7.5, 11.71], [2.04, 6.06, 11.19], [1.92, 9.27, 12.35], [-0.02, 11.14, 12.85], [1.91, 6.92, 13.53], [0.04, 8.73, 14.13], [1.9, 10.52, 14.68], [0.0, 6.31, 15.28], [1.92, 8.12, 15.92], [0.0, 9.92, 16.51], [1.89, 11.71, 17.07], [0.0, 7.51, 17.68], [1.9, 9.32, 18.3], [-0.0, 11.12, 18.89], [1.9, 6.89, 19.45], [-0.0, 8.7, 20.07], [1.9, 10.52, 20.7], [-0.0, 6.3, 21.28], [3.8, 9.31, 2.24], [5.7, 7.51, 2.85], [3.8, 11.7, 3.47], [5.7, 9.9, 4.09], [3.79, 8.11, 4.65], [5.7, 6.31, 5.25], [3.81, 10.51, 5.86], [5.7, 8.69, 6.46], [3.78, 6.9, 7.01], [5.7, 11.14, 7.68], [3.8, 9.28, 8.24], [5.7, 7.44, 8.85], [3.81, 11.72, 9.49], [5.7, 9.81, 9.92], [3.81, 8.06, 10.76], [5.7, 6.0, 11.12], [5.7, 9.22, 12.33], [3.78, 11.09, 12.84], [5.7, 6.91, 13.49], [3.8, 8.7, 14.06], [5.7, 10.5, 14.65], [3.8, 6.31, 15.29], [5.7, 8.11, 15.88], [3.8, 9.91, 16.48], [5.7, 11.71, 17.05], [3.8, 7.51, 17.68], [5.7, 9.32, 18.29], [3.8, 11.11, 18.87], [5.7, 6.9, 19.46], [3.8, 8.7, 20.07], [5.7, 10.52, 20.7], [3.8, 6.31, 21.29], [-1.9, 7.67, 9.16]], "top_of_the_easiest_route_A": [[-1.9, 8.8, 0.58], [-3.8, 6.89, 0.99], [-1.9, 11.11, 1.77], [-1.9, 8.11, 21.77], [-3.8, 9.9, 22.55], [-1.9, 11.8, 22.96], [1.9, 2.79, 0.58], [0.0, 0.88, 0.99], [1.9, 5.11, 1.77], [1.9, 2.1, 21.77], [0.0, 3.89, 22.55], [1.9, 5.79, 22.96], [1.9, 8.8, 0.58], [0.0, 6.89, 0.99], [1.9, 11.11, 1.77], [1.9, 8.11, 21.77], [0.0, 9.9, 22.55], [1.9, 11.8, 22.96], [5.7, 8.8, 0.58], [3.8, 6.89, 0.99], [5.7, 11.11, 1.77], [5.7, 8.11, 21.77], [3.8, 9.9, 22.55], [5.7, 11.8, 22.96], [-3.8, 9.32, 2.25], [-1.9, 7.52, 2.84], [-3.8, 11.72, 3.46], [-1.9, 9.91, 4.09], [-3.8, 8.13, 4.66], [-1.9, 6.33, 5.25], [-3.79, 10.54, 5.85], [-1.9, 8.74, 6.47], [-3.8, 6.94, 7.04], [-1.9, 11.13, 7.65], [-3.79, 9.36, 8.23], [-1.89, 7.57, 8.82], [-0.02, 8.15, 10.68], [-3.76, 8.27, 10.6], [-1.84, 6.29, 11.08], [-1.94, 9.08, 12.41], [-3.81, 11.07, 12.74], [-3.71, 6.86, 12.7], [-3.84, 8.83, 14.22], [-1.91, 10.45, 14.67], [-3.82, 6.28, 15.25], [-1.91, 8.05, 15.89], [-3.81, 9.9, 16.55], [-1.94, 11.68, 17.09], [-3.81, 7.48, 17.68], [-1.9, 9.3, 18.3], [-3.81, 11.1, 18.92], [-1.91, 6.88, 19.44], [-3.81, 8.68, 20.07], [-1.9, 10.5, 20.7], [-3.8, 6.3, 21.28], [-0.0, 3.31, 2.26], [1.9, 1.51, 2.84], [0.0, 5.71, 3.47], [1.9, 3.91, 4.09], [0.01, 2.11, 4.68], [1.9, 0.31, 5.25], [0.01, 4.53, 5.87], [1.89, 2.71, 6.45], [-0.01, 0.92, 7.06], [1.92, 5.14, 7.63], [0.01, 3.34, 8.27], [1.92, 1.56, 8.86], [0.05, 5.75, 9.45], [1.92, 3.95, 10.01], [0.01, 2.16, 10.68], [1.82, 0.27, 11.19], [1.99, 3.02, 12.36], [0.08, 4.86, 12.41], [1.61, 0.79, 13.6], [-0.02, 2.66, 14.1], [1.84, 4.45, 14.62], [-0.06, 0.23, 15.36], [1.88, 2.08, 15.92], [-0.02, 3.87, 16.49], [1.92, 5.66, 17.09], [-0.02, 1.48, 17.68], [1.88, 3.29, 18.31], [-0.02, 5.08, 18.87], [1.89, 0.87, 19.44], [-0.01, 2.68, 20.07], [1.89, 4.5, 20.7], [0.0, 0.29, 21.29], [0.0, 9.32, 2.25], [1.9, 7.52, 2.84], [0.0, 11.72, 3.47], [1.9, 9.91, 4.1], [0.01, 8.12, 4.67], [1.91, 6.33, 5.25], [0.0, 10.53, 5.88], [1.92, 8.72, 6.46], [0.01, 6.94, 7.06], [1.9, 11.16, 7.65], [-0.01, 9.36, 8.29], [1.89, 7.56, 8.88], [-0.02, 11.76, 9.46], [1.88, 9.96, 10.02], [-1.38, 6.73, 13.45], [1.96, 6.28, 11.18], [1.78, 9.04, 12.35], [-0.06, 11.01, 12.71], [1.84, 6.81, 13.58], [0.01, 8.7, 14.13], [1.9, 10.45, 14.61], [0.04, 6.25, 15.4], [1.92, 8.08, 15.91], [0.0, 9.88, 16.5], [1.9, 11.68, 17.04], [0.0, 7.49, 17.7], [1.91, 9.3, 18.29], [0.01, 11.1, 18.87], [1.9, 6.88, 19.46], [-0.0, 8.69, 20.07], [1.9, 10.51, 20.7], [-0.0, 6.3, 21.29], [3.8, 9.32, 2.26], [5.7, 7.52, 2.85], [3.8, 11.72, 3.47], [5.7, 9.91, 4.1], [3.8, 8.12, 4.68], [5.71, 6.34, 5.24], [3.8, 10.54, 5.87], [5.7, 8.73, 6.49], [3.81, 6.93, 7.07], [5.7, 11.14, 7.64], [3.8, 9.35, 8.27], [5.7, 7.53, 8.89], [3.79, 11.78, 9.45], [5.7, 9.94, 10.01], [3.8, 8.11, 10.72], [5.71, 6.28, 11.19], [5.78, 9.02, 12.35], [3.78, 10.51, 11.87], [5.68, 6.8, 13.6], [3.78, 8.65, 14.02], [5.67, 10.46, 14.59], [3.78, 6.25, 15.27], [5.67, 8.09, 15.89], [3.8, 9.89, 16.43], [5.67, 11.68, 17.04], [3.8, 7.48, 17.68], [5.69, 9.3, 18.29], [3.79, 11.09, 18.86], [5.69, 6.88, 19.46], [3.8, 8.69, 20.07], [5.7, 10.51, 20.7], [3.8, 6.3, 21.3], [-3.77, 11.73, 9.48], [-1.88, 9.97, 10.12]]}, "notes_on_the_results": {"doubts": ["For Ti as an interstitial, or on a site beside an interstitial Rh atom, at the boundary: its highest hop along [001] moves 7 atoms at once, by 9.6 Å in all, in a cell only 9.7 Å wide, so its barrier may depend on that width.", "For Ti as an interstitial, or on a site beside an interstitial Rh atom, at the boundary: its highest hop along [1-30] moves 7 atoms at once, by 9.4 Å in all, in a cell only 9.7 Å wide, so its barrier may depend on that width."]}, "run_times": ["search for forms and paths on the learned potential PET-MAD, 16 runs (107 to 153 atoms): 3 to 2,741 s each on 8 vCPUs (AMD EPYC, Intel Xeon).", "search for forms and paths on the learned potential PET-MAD, 2 runs (151 to 153 atoms): 2,325 to 3,693 s each on 16 vCPUs (Intel Xeon).", "r²SCAN relaxations of forms, paths and saddles in the DFT code, 40 runs (107 to 153 atoms): 239 to 5,761 s each on 8 vCPUs (AMD EPYC, AMD EPYC 9755, AMD EPYC 9845, Intel Xeon, Intel Xeon 6975P-C).", "r²SCAN single point, with a search for lower electronic states, in the DFT code, 18 runs (107 to 153 atoms): 35 to 73 s each on one H100.", "PBEsol stresses of the perfect crystal, for its lattice, in the DFT code (1 atoms): 6 s on 16 vCPUs (AMD EPYC).", "PBEsol single point, with a search for lower electronic states, in the DFT code, 6 runs (152 to 153 atoms): 25 to 39 s each on one H100.", "RPBE stresses of the perfect crystal, for its lattice, in the DFT code (1 atoms): 5 s on 16 vCPUs (AMD EPYC).", "RPBE single point, with a search for lower electronic states, in the DFT code, 6 runs (152 to 153 atoms): 25 to 28 s each on one H100.", "r²SCAN single point, with a search for lower electronic states, in the DFT code, 2 runs (108 to 152 atoms): 39 to 40 s each on one H200.", "PBEsol single point, with a search for lower electronic states, in the DFT code (152 atoms): 24 s on one H200.", "RPBE single point, with a search for lower electronic states, in the DFT code (152 atoms): 23 s on one H200.", "PBEsol single point, with a search for lower electronic states, in the DFT code, 5 runs (107 to 108 atoms): 139 to 743 s each on 8 vCPUs (AMD EPYC, Intel Xeon).", "RPBE single point, with a search for lower electronic states, in the DFT code, 5 runs (107 to 108 atoms): 259 to 891 s each on 8 vCPUs (AMD EPYC, Intel Xeon)."]}